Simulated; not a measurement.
{"property": "energy of slip along a plane", "host": "GaN", "host_structure": "wurtzite", "slip": "slip by 1/3[-1 2 -1 0] on (1 0 -1 0)", "condition": "10×10²⁰ free electrons per cm³", "series": ["The slip by 1/3[-1 2 -1 0] on (1 0 -1 0) in wurtzite GaN, by free carriers"], "definition": "It's the generalised stacking-fault energy: the excess over the perfect crystal, for each unit of area, as the crystal above a plane slips on that below. Its highest value is the unstable fault energy, and isn't a dislocation's Peierls barrier. On the straight path the atoms and the cell relax only along the normal. Its second half mirrors its first. No atom relaxes along the vector, and the plane keeps its smallest cell, so a lower route may exist. Where the plane has unlike gaps between its layers of atoms, the curve is for one of them, which the structure shows. The carriers have a uniform background of opposite charge in place of dopants, in the neutral crystal's lattice. The smearing weakens their binding, and a deep level can draw only on the carriers of this short cell.", "method": "r²SCAN, with plane waves and PAW, in a leaning periodic cell of 32 atoms with no vacuum, and one slip plane in its 22 Å. The learned potential PET-MAD mapped 121 shifts, up to 1.1 Å to either side of the straight path, in the unstrained neutral crystal. It found no route over 4% lower, and r²SCAN's top fell by under 2% when it was shaken and freed sideways. The plane waves faded out smoothly about a cutoff of 510 eV, with Gaussian smearing of 0.1 eV, and energies are taken to zero width. It was relaxed on 12×7×1 k-points, and its energy is on 25×16×2 (generalised). The DFT code's search for lower electronic states ran on each final structure, and included magnetic ones. HSE06, PBEsol and LDA repeated the highest points as single points on r²SCAN's structures, at 480, 480 and 480 eV. The structures were scaled by 1.000 for PBEsol and 0.991 for LDA, which brings the pure host to that functional's own volume. HSE06 took the coarser mesh, and its energies add r²SCAN's change from that to the finer one. There is no spin–orbit coupling, and no vibration or temperature. Neighbours are listed out to 2.37 Å, or to 1.22 times the nearest one's distance if that is more.", "known_errors": "The energy of slip hasn't been checked against measurements. Cells half as long again moved six curves' tops by 0.3% on average. A search on a wider grid, with about four times the points, found no lower unbroken path for any of 20 curves drawn at random. The effect of strain or of carriers hasn't been checked against measurements.", "geometry_r2SCAN": {"vector_in_the_printed_cells_ang": [-3.184, 0.0, 0.0], "its_length_ang": 3.184, "gap_between_the_atomic_planes_ang": 1.838}, "straight_path": {"highest_energy_mJ_per_m2": {"r2SCAN": 2460, "HSE06": 2510, "PBEsol": 2299, "LDA": 2426}, "agreement": "The methods agree on the sign. They span 211, or 9% of their mean size.", "its_share_of_the_vector": 0.5, "steepest_slope_r2SCAN_GPa": 25.32, "curve_r2SCAN": {"share_of_the_vector": [0.083, 0.167, 0.25, 0.333, 0.417, 0.5], "energy_mJ_per_m2": [127, 500, 1077, 1739, 2266, 2460], "restoring_stress_GPa": [9.53, 18.35, 24.47, 23.99, 14.35, 0.0], "expansion_along_the_normal_ang": [0.0, 0.02, 0.05, 0.1, 0.15, 0.17], "shortest_distance_across_the_plane_ang": ["Ga–N 1.96", "Ga–N 2.00", "Ga–N 2.07", "N–Ga 2.20", "Ga–N 2.38", "Ga–N 2.57"]}, "at_the_highest_point_r2SCAN": {"on_the_coarser_mesh_mJ_per_m2": 2461, "nearest_inequivalent_atoms": [{"element": "N", "height_ang": -1.98, "neighbours_ang": "1 Ga at 1.936, 1 Ga at 1.954, 2 Ga at 1.964", "bader_charge_e": -1.64}, {"element": "N", "height_ang": -0.96, "neighbours_ang": "1 Ga at 1.954, 2 Ga at 1.977", "bader_charge_e": -1.64}, {"element": "N", "height_ang": 0.88, "neighbours_ang": "1 Ga at 1.954, 2 Ga at 1.977", "bader_charge_e": -1.64}, {"element": "Ga", "height_ang": 0.96, "neighbours_ang": "1 N at 1.954, 2 N at 1.964", "bader_charge_e": 1.6}, {"element": "Ga", "height_ang": 1.87, "neighbours_ang": "1 N at 1.954, 1 N at 1.965, 2 N at 1.977", "bader_charge_e": 1.62}, {"element": "N", "height_ang": 1.91, "neighbours_ang": "1 Ga at 1.936, 1 Ga at 1.954, 2 Ga at 1.964", "bader_charge_e": -1.64}], "cell_ang": [[3.184, 0.0, 0.0], [0.0, 5.184, 0.0], [-1.592, 0.0, 22.231]], "atoms_ang": ["Ga 0.000 5.184 0.834", "N 0.000 3.231 0.830", "Ga 1.592 2.591 1.749", "N 1.592 0.638 1.752", "Ga 1.592 5.184 3.592", "N 1.592 3.231 3.583", "Ga 0.000 2.591 4.504", "N 0.000 0.638 4.508", "Ga 0.000 5.184 6.354", "N 0.000 3.231 6.334", "Ga 1.592 2.591 7.255", "N 1.592 0.638 7.268", "Ga 1.592 5.184 9.126", "N 1.592 3.231 9.082", "Ga 0.000 2.591 10.038", "N 0.000 0.638 10.109", "Ga 1.592 5.184 12.019", "N 1.592 3.231 11.948", "Ga 0.000 2.591 12.931", "N 0.000 0.638 12.975", "Ga 0.000 5.184 14.802", "N 0.000 3.231 14.789", "Ga 1.592 2.591 15.703", "N 1.592 0.638 15.723", "Ga 1.592 5.184 17.554", "N 1.592 3.231 17.549", "Ga 0.000 2.591 18.465", "N 0.000 0.638 18.474", "Ga 0.000 5.184 20.308", "N 0.000 3.231 20.306", "Ga 1.592 2.591 21.224", "N 1.592 0.638 21.228"]}}, "perfect_crystal_r2SCAN": {"space_group": "P6_3mc (186)", "unstrained_cell_to_which_the_indices_refer": {"a_ang": 3.184, "b_ang": 3.184, "c_ang": 5.184, "alpha": 90.0, "beta": 90.0, "gamma": 120.0}, "bulk_modulus_at_fixed_shape_and_sites_GPa": 197, "unstrained_gap_eV": 2.37, "atoms": [{"element": "Ga", "neighbours_ang": "3 N at 1.946, 1 N at 1.953", "bader_charge_e": 1.65}, {"element": "N", "neighbours_ang": "3 Ga at 1.946, 1 Ga at 1.953", "bader_charge_e": -1.68}]}, "run_times": ["r²SCAN relaxation of the perfect crystal, in the DFT code (4 atoms): 12 s on 8 vCPUs (AMD EPYC).", "a search of paths of slip on the learned potential PET-MAD (20 atoms): 25 s on 16 vCPUs (AMD EPYC).", "r²SCAN single points of the perfect crystal, in the DFT code (32 atoms): 245 s on 8 vCPUs (AMD EPYC).", "r²SCAN relaxations and single points along a slip, in the DFT code, 7 runs (32 atoms): 182 to 256 s each on 16 vCPUs (AMD EPYC).", "HSE06 single points on r²SCAN's structures, in the DFT code (32 atoms): 28 s on one H200.", "PBEsol search for the perfect crystal's volume, in the DFT code (4 atoms): 4 s on 8 vCPUs (AMD EPYC).", "PBEsol single points on r²SCAN's structures, in the DFT code (32 atoms): 143 s on 16 vCPUs (AMD EPYC).", "LDA search for the perfect crystal's volume, in the DFT code (4 atoms): 4 s on 8 vCPUs (AMD EPYC).", "LDA single points on r²SCAN's structures, in the DFT code (32 atoms): 141 s on 16 vCPUs (AMD EPYC)."]}